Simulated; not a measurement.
{"series": "Core-level shifts of Ti in β-Ga₂O₃", "what_changes": "its site, its partner and the charge", "about": "These values are gathered from the members' own records, and the series may have further members that aren't given here. A pair of members is compared in the methods that have both. The methods disagree on it if two put it in opposite orders, each by more than any stated margin, and it's otherwise too close to tell if one is within that margin. Signs are counted likewise. A percentage is null where the mean size is within the margin. Agreement between methods doesn't show that they're right.", "quantities": [{"quantity": "its Ti 2p shift, against the line of Ti_Ga(+1) in the same crystal, in eV", "methods_and_checks": ["Each is a ΔSCF shift in VASP, with a whole core hole, on r²SCAN's structure in a cell of 170 sites, and is positive for a higher binding energy. A small v is a vacancy. This method missed its lab check: r²SCAN's shifts of hosts' atoms were a mean 56% off those measured for the same bonds at surfaces, at interfaces and in films, mostly too large at charged defects and too small at neutral ones, and its shifts of guests were 89% off. That of Si–H in silicon had the wrong sign, and no metal's line was checked."], "members": [{"member": "Al_Ga–Ti_Ga(+1)", "note": "The Ti has 6 O at 1.88 to 2.11 Å. The site of Ga that holds Al is of kind 2 of 2, which has 6 O at 1.94 to 2.07 Å in the perfect crystal. The site of Ga that holds Ti is of kind 2 of 2, which has 6 O at 1.94 to 2.07 Å in the perfect crystal. With the hole the lowest empty level lies only 0.18 eV in r²SCAN and 0.10 eV in PBEsol above the highest filled one, at this k-point. So some charge may have fallen towards that hole, or another final state may lie close by, and this shift is less sure. With the hole in the reference the lowest empty level lies only 0.13 eV in PBEsol above the highest filled one, at this k-point. So some charge may have fallen towards that hole, or another final state may lie close by, and this shift is less sure.", "r²SCAN": 0.02, "PBEsol": 0.02}, {"member": "Be_Ga–Ti_Ga(0)", "note": "The Ti has 6 O at 1.81 to 2.24 Å. The site of Ga that holds Be is of kind 1 of 2, which has 4 O at 1.84 to 1.87 Å in the perfect crystal. The site of Ga that holds Ti is of kind 2 of 2, which has 6 O at 1.94 to 2.08 Å in the perfect crystal. With the hole in the reference the lowest empty level lies only 0.13 eV in PBEsol above the highest filled one, at this k-point. So some charge may have fallen towards that hole, or another final state may lie close by, and this shift is less sure.", "r²SCAN": -0.62, "PBEsol": -0.58}, {"member": "C_O–Ti_Ga(+1)", "note": "The Ti has 5 O at 1.90 to 2.14 Å and 1 C at 2.04 Å. The site of O that holds C is of kind 2 of 3, which has 3 Ga at 1.84 to 1.94 Å in the perfect crystal. The site of Ga that holds Ti is of kind 2 of 2, which has 6 O at 1.94 to 2.07 Å in the perfect crystal. With the hole in the reference the lowest empty level lies only 0.13 eV in PBEsol above the highest filled one, at this k-point. So some charge may have fallen towards that hole, or another final state may lie close by, and this shift is less sure.", "r²SCAN": -1.25, "PBEsol": -1.1}, {"member": "C_O–Ti_Ga(-1)", "note": "The Ti has 5 O at 1.91 to 2.22 Å and 1 C at 1.93 Å. The site of O that holds C is of kind 1 of 3, which has 4 Ga at 1.87 to 2.07 Å in the perfect crystal. The site of Ga that holds Ti is of kind 2 of 2, which has 6 O at 1.94 to 2.07 Å in the perfect crystal. With the hole the far atoms feel only part of the charge that they do of a hole in the perfect crystal (67% in r²SCAN and 67% in PBEsol). So some charge may have fallen towards that hole, or another final state may lie close by, and this shift is less sure. With the hole in the reference the lowest empty level lies only 0.13 eV in PBEsol above the highest filled one, at this k-point. So some charge may have fallen towards that hole, or another final state may lie close by, and this shift is less sure.", "r²SCAN": -2.52, "PBEsol": -2.32}, {"member": "Ca_Ga–Ti_Ga(0)", "note": "The Ti has 6 O at 1.81 to 2.11 Å. The site of Ga that holds Ca is of kind 2 of 2, which has 6 O at 1.94 to 2.07 Å in the perfect crystal. The site of Ga that holds Ti is of kind 2 of 2, which has 6 O at 1.94 to 2.07 Å in the perfect crystal. With the hole in the reference the lowest empty level lies only 0.13 eV in PBEsol above the highest filled one, at this k-point. So some charge may have fallen towards that hole, or another final state may lie close by, and this shift is less sure.", "r²SCAN": -0.56, "PBEsol": -0.54}, {"member": "In_Ga–Ti_Ga(+1)", "note": "The Ti has 6 O at 1.87 to 2.09 Å. The site of Ga that holds In is of kind 2 of 2, which has 6 O at 1.94 to 2.07 Å in the perfect crystal. The site of Ga that holds Ti is of kind 2 of 2, which has 6 O at 1.94 to 2.07 Å in the perfect crystal. With the hole the lowest empty level lies only 0.19 eV in PBEsol above the highest filled one, at this k-point. So some charge may have fallen towards that hole, or another final state may lie close by, and this shift is less sure. With the hole in the reference the lowest empty level lies only 0.13 eV in PBEsol above the highest filled one, at this k-point. So some charge may have fallen towards that hole, or another final state may lie close by, and this shift is less sure.", "r²SCAN": -0.03, "PBEsol": -0.03}, {"member": "Li_Ga–Ti_Ga(-1)", "note": "The Ti has 6 O at 1.79 to 2.21 Å. The site of Ga that holds Li is of kind 2 of 2, which has 6 O at 1.94 to 2.07 Å in the perfect crystal. The site of Ga that holds Ti is of kind 2 of 2, which has 6 O at 1.94 to 2.07 Å in the perfect crystal. With the hole the lowest empty level lies only 0.19 eV in PBEsol above the highest filled one, at this k-point. So some charge may have fallen towards that hole, or another final state may lie close by, and this shift is less sure. With the hole in the reference the lowest empty level lies only 0.13 eV in PBEsol above the highest filled one, at this k-point. So some charge may have fallen towards that hole, or another final state may lie close by, and this shift is less sure.", "r²SCAN": -1.06, "PBEsol": -1.01}, {"member": "N_O–Ti_Ga(0)", "note": "The Ti has 1 N at 1.80 Å and 5 O at 1.95 to 2.17 Å. The site of O that holds N is of kind 2 of 3, which has 3 Ga at 1.84 to 1.94 Å in the perfect crystal. The site of Ga that holds Ti is of kind 2 of 2, which has 6 O at 1.94 to 2.07 Å in the perfect crystal. With the hole in the reference the lowest empty level lies only 0.13 eV in PBEsol above the highest filled one, at this k-point. So some charge may have fallen towards that hole, or another final state may lie close by, and this shift is less sure.", "r²SCAN": -1.48, "PBEsol": -1.35}, {"member": "Ti_Ga–O_i(+1)", "note": "The Ti has 7 O at 1.90 to 2.14 Å. The site of Ga that holds Ti is of kind 2 of 2, which has 6 O at 1.94 to 2.07 Å in the perfect crystal. The site of O that holds O and O is of kind 3 of 3, which has 3 Ga at 1.84 to 1.94 Å in the perfect crystal. With the hole the lowest empty level lies only 0.15 eV in r²SCAN and 0.10 eV in PBEsol above the highest filled one, at this k-point. So some charge may have fallen towards that hole, or another final state may lie close by, and this shift is less sure. With the hole in the reference the lowest empty level lies only 0.13 eV in PBEsol above the highest filled one, at this k-point. So some charge may have fallen towards that hole, or another final state may lie close by, and this shift is less sure.", "r²SCAN": -0.08, "PBEsol": -0.1}, {"member": "Ti_Ga–O_i(-1)", "note": "The Ti has 7 O at 1.91 to 2.36 Å. The site of Ga that holds Ti is of kind 2 of 2, which has 6 O at 1.94 to 2.07 Å in the perfect crystal. With the hole in the reference the lowest empty level lies only 0.13 eV in PBEsol above the highest filled one, at this k-point. So some charge may have fallen towards that hole, or another final state may lie close by, and this shift is less sure.", "r²SCAN": -1.65, "PBEsol": -1.56}, {"member": "Ti_Ga–Zn_Ga(0)", "note": "The Ti has 6 O at 1.82 to 2.15 Å. The site of Ga that holds Ti is of kind 2 of 2, which has 6 O at 1.94 to 2.07 Å in the perfect crystal. The site of Ga that holds Zn is of kind 2 of 2, which has 6 O at 1.94 to 2.07 Å in the perfect crystal. With the hole in the reference the lowest empty level lies only 0.13 eV in PBEsol above the highest filled one, at this k-point. So some charge may have fallen towards that hole, or another final state may lie close by, and this shift is less sure.", "r²SCAN": -0.59, "PBEsol": -0.57}, {"member": "Ti_Ga–v_Ga(-2)", "note": "The Ti has 6 O at 1.92 to 1.99 Å. The empty site of Ga is of kind 1 of 2, which has 4 O at 1.84 to 1.87 Å in the perfect crystal. The empty site of Ga is of kind 1 of 2, which has 4 O at 1.84 to 1.87 Å in the perfect crystal. With the hole in the reference the lowest empty level lies only 0.13 eV in PBEsol above the highest filled one, at this k-point. So some charge may have fallen towards that hole, or another final state may lie close by, and this shift is less sure.", "r²SCAN": -1.67, "PBEsol": -1.6}], "agreement": {"margin": 0.1, "PBEsol against r²SCAN": {"on_each_member's_sign": {"agree": 9, "disagree": 0, "too_close_to_tell": 3}, "on_each_pair's_order": {"agree": 58, "disagree": 0, "too_close_to_tell": 8}, "mean_difference": 0.0625, "mean_absolute_difference_as_percent_of_the_mean_size": 6.9, "mean_absolute_difference_in_changes_between_members_as_percent_of_their_mean_size": 8.5}}}]}